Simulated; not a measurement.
{"formula": "Ba2ScCmO6", "space_group": "Fm-3m", "property": "plasma frequency and Fermi velocity", "method": {"name": "r²SCAN", "program": "The DFT code and BoltzTraP2 26.3.1", "known_error": "In our tests on 28 metals, its plasma frequencies missed the measured ones by 13% in the median and were mostly too high, most of all in the magnets Fe and FeSn, at 1.7 and 2.6 times the measured."}, "notes": ["BoltzTraP2 interpolated the bands from 349 irreducible k-points. The sums over the Fermi surface are at 300 K, without spin–orbit coupling, averaged over magnetic domains. The plasma frequency is Drude's, unscreened. All electrons are taken to have one mean free path λ, which isn't calculated. Correlations that make electrons heavier are left out.", "In reality an actinide's 5f bands are much changed by spin–orbit coupling and by correlation, which are left out, so these figures are only a rough guide wherever those bands reach the Fermi level.", "These are the figures of the magnetic order that is given, and can change much with that order.", "The remaining notes are on the crystal's structure and ground state.", "Nearly all the compounds of Cm from which the hull is built are copies of like elements' compounds, so a missing competing phase is likelier than usual.", "A partly filled 5f shell has several states in r²SCAN, and a calculation can end in one that is up to 0.1 eV per atom above the lowest, with another gap and another ranking of the magnetic orders.", "The ground state's moments on curium are the spins alone, without the orbital moments that spin–orbit coupling brings. The real moments on curium, and their order, may be quite different, or they may vanish.", "r²SCAN can choose the wrong magnetic order in a metal."], "caution": "The crystal's structure or ground state is in some doubt; see the notes after the results.", "structure": {"cell": {"a": 8.479}, "sites": [["Ba", "8c", 0.25, 0.25, 0.25], ["Sc", "4a", 0, 0, 0], ["Cm", "4b", 0.5, 0.5, 0.5], ["O", "24e", 0.2473, 0, 0]], "relaxed_in": "r²SCAN", "starting_structure": "a guess, made by putting other elements into another crystal's structure, with its cell estimated from like compounds, by learned potentials and a fit to DFT's volumes"}, "values": {"plasma_frequency_eV": 2.15, "rms_fermi_velocity_1e5_m_per_s": 3.38, "resistivity_times_mean_free_path_1e-16_ohm_m2": 36.7, "spin_polarisation_of_current_percent": 100}, "ground_state": {"method": "r²SCAN", "program": "dft", "energy_above_hull_meV_per_atom": 12, "magnetic_order": "ferromagnetic"}, "notes_on_the_results": {"notes": ["The mean plasma frequency is 2.15 eV for the majority spin and 0.00 eV for the minority spin, which add in squares. In these sums the two spins have 0.24 and 0.00 states per eV and atom. With one relaxation time, the current's spin polarisation is 100%, in favour of the majority spin.", "The remaining notes are on the crystal's structure and ground state.", "A distortion to a lower symmetry strains the crystal by up to 1.1% and shifts atoms by up to 0.04 Å, which is averaged out in the structure that is given.", "r²SCAN puts the filled 5f levels of curium too high and the empty ones too low, which can close a gap, and then makes its magnetic order unreliable. Such salts are usually insulators, so the real crystal may well have a gap."]}, "run_times": {"this_property": ["r²SCAN single point with band energies, 5 runs (10 atoms, 600 k-points, spin-polarised): from 27 s (bands at 349 k-points) to 61 s (bands at 320 k-points) on 16 vCPUs, summing to 3.2 min.", "BoltzTraP2, band interpolation and Boltzmann transport, 3 runs (10 atoms, 3 bands): from 2 s (59 irreducible k-points) to 3 s (349 irreducible k-points) on 4 vCPUs (AMD EPYC), summing to 7 s.", "Together these used 51 vCPU-minutes."]}}